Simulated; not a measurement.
{"series": "Thermal ALD from Rh(acac)(cod) and HCOOH", "what_changes": "the film or its face", "about": "These values are gathered from the members' own records, and the series may have further members that aren't given here. A pair of members is compared in the methods that have both. The methods disagree on it if two put it in opposite orders, each by more than any stated margin, and it's otherwise too close to tell if one is within that margin. Signs are counted likewise. A percentage is null where the mean size is within the margin. Agreement between methods doesn't show that they're right.", "quantities": [{"quantity": "the lowest temperature at which the film grows, limited or not, in K", "methods_and_checks": ["Our own mean-field simulations of thermal ALD on one face of the film, every 25 °C from 50 to 650 °C, with rate constants from plane-wave DFT: rev-vdW-DF2's structures and vibrations, and each functional's single points. Doses are 10 Pa of the precursor for 2 s and 100 Pa of each co-reactant for 10 s. optB88-vdW is close kin to rev-vdW-DF2, and RPBE has no dispersion, which can give a molecule a false barrier to landing. The model has only the film's own surface and buries free carbon only where a quantity says so, so it can miss the decomposition that ends a real window. It assumes that by-products never return, so that an uphill cycle can run, that a dose of Si or B limits itself, and that just one layer of a compound film can react in a cycle, and mixes freely. It also assumes that H and a co-reactant's own species don't crowd the precursor's, though in DFT's layers they do. Many windows rest on that, so a note gives rev-vdW-DF2's value with shared crowding where it differs. Each cycle has its own list of steps, whose choice can change a carbon-bearing precursor's growth hundreds of times, and decide whether there is any. A full layer can jam, since a step's products need their whole size in it, which can give a false lack of growth. Growth can be very sensitive to those sizes: making one residue 7% smaller cut one cycle's a hundredfold, and giving fragments that differ only in H their own sizes, in place of one, moved some onsets by over 200 K, in several functionals alike. Growth counts as the film's where it's near its composition, the precursor doesn't go on depositing with its residues, and no one foreign solid stays favoured, with over one atom a nm² of its foreign elements on the face, through all the doses (in unlimited growth, the precursor's) of the last cycle, or of most of the last ones where they swing. One usually is after some dose, so a real film may be impure. Growth doesn't count as self-limited where a longer dose of the precursor, or of a co-reactant with Al or Zn, was found to raise the deposit steeply, to several layers. All four functionals put every checked deposition from a halide, a carbonyl or RuO4 too far uphill, by about half of its enthalpy's mean size, so a lack of growth, or etching, may be false even where they agree. This model missed our pass mark against published processes (70% of each outcome right, and temperatures within 50 K, better than guessing their median and 75% in order). So did an earlier version, whose cases guided its changes. It ran at its own doses, on flat faces, and is fitted to no case, but wasn't built blind to any. Growth counted, self-limited or not, at any temperature that the paper tried, unless one foreign solid stayed favoured. The figures are rev-vdW-DF2's. Its new cases are too few for a pass. Of 6 processes that grew the metal, it grew it in 3, but all of those are just old cases with one more dose. In 6 that grew an oxide or a nitride, it grew no metal, but nothing else either. For 7 precursors, its temperatures of decomposition were a mean 219 K from the published ones (42% of the absolute temperature; +162 K with its sign), or 120 K (23%; +40 K) if their carbon can become graphite, against 85 K for guessing their median. Many of the published ones are only upper bounds, and one is disputed. On the old cases, which are no test of the changes, it grew the metal in 19 of the 24 that did (RPBE in 4, and rev-vdW-DF2 in 2 if every adsorbate crowds every other), and wrongly in 3 of the 11 that didn't. It was off by 78 K (16%; +58 K) in 18 lowest reported temperatures of growth, against 47 K for guessing, and by 267 K (50%; +255 K) in 8 of decomposition, or 126 K (24%; +37 K) with graphite, against 86 K. Temperatures outside 50 to 650 °C count as those ends, and without graphite 9 of the 15 precursors didn't decompose below 650 °C. Most of the processes that grew the metal burn the ligands of Ru, Rh or Ir, and none confirms the model's growth from a chloride, or of a silicide or an aluminide. The model also missed our pass mark on published processes for Co, Cu, Ni, Pt, W and four nitrides, with no silicide or aluminide among them. They were listed beforehand, but the model was then changed after runs on closely related cycles, and a few weren't calculated. In rev-vdW-DF2 it grew the metal in 13 of 15 that did (7 if every adsorbate crowds every other, and 4 in RPBE), though two of those were only a Cu precursor's own decomposition. The count stayed at 13 until more of nitrogen's steps were added, which made it 14, but that came after these results had been seen, so the gain is no test. It grew the metal in just 2 of 12 more that had been set aside as poorer tests. It grew a conducting nitride in 2 of 10 that did, and only from 450 °C. Of 28 that gave an oxide, another nitride or nothing, it wrongly grew the conductor in 11 (4 with that crowding), and nothing in 14. With O₂ or O₃ as the only co-reactant, all 12 processes of Co, Cu, Ni and W really gave oxides, but it gave the metal in 7. It was off by a mean 122 K (23% of the absolute temperature; +89 K with its sign) in 11 lowest reported temperatures of growth, most of all on the nitrides, against 79 K for guessing their median. In 11 temperatures of decomposition, many only bounds and none on Cu or Ni, it was off by 264 K (51%; +264 K), or 135 K (26%; +84 K) with graphite, against 66 K. Those figures count as 650 °C the 2 that didn't grow below that, and the 7 that didn't decompose (1 with graphite)."], "members": [{"member": "Rh(100)", "note": "None up to 923 K in RPBE. With shared crowding, 923 K. The cycles already deposit from 623 K in rev-vdW-DF2 (solid C), 648 K in r²SCAN+rVV10 (solid C) and 598 K in optB88-vdW (solid C), and only the favouring of that solid keeps this from counting. How much of it would form wasn't calculated. At 400 °C rev-vdW-DF2 favours solid C after Rh(acac)(cod), by 0.64 eV an atom. The model keeps such atoms on top, for another dose to remove, so a real film may be less pure, or that solid. The precursor's carbon has no sink in the model's main runs, so any that stays shuts the face, and limits the growth by assumption. A lack of deposition by the precursor alone, or a window's upper end, is therefore no sign that it's stable. In the other limit, if its carbon can also become graphite with no barrier, which may be too easy, the precursor alone first goes on depositing at 275 °C in rev-vdW-DF2. Only bare C atoms and chains become graphite, so any other fragments can jam the face, and delay that by over 100 K. At 350 °C in r²SCAN+rVV10; 300 to 375 °C in optB88-vdW the cycles don't settle, but swing, and their mean is given. Such swings need the model's uniform layer, and may not be real.", "rev-vdW-DF2": 673.0, "r²SCAN+rVV10": 723.0, "optB88-vdW": 648.0}, {"member": "Rh(111)", "note": "None up to 923 K in RPBE. The cycles already deposit from 698 K in rev-vdW-DF2 (solid C), 748 K in r²SCAN+rVV10 (solid C) and 673 K in optB88-vdW (solid C), and only the favouring of that solid keeps this from counting. How much of it would form wasn't calculated. The precursor's carbon has no sink in the model's main runs, so any that stays shuts the face, and limits the growth by assumption. A lack of deposition by the precursor alone, or a window's upper end, is therefore no sign that it's stable. In the other limit, if its carbon can also become graphite with no barrier, which may be too easy, the precursor alone first goes on depositing at 375 °C in rev-vdW-DF2. Only bare C atoms and chains become graphite, so any other fragments can jam the face, and delay that by over 100 K.", "rev-vdW-DF2": 723.0, "r²SCAN+rVV10": 773.0, "optB88-vdW": 723.0}, {"member": "Rh(211)", "note": "With shared crowding, 598 K. The cycles already deposit from 548 K in rev-vdW-DF2 (solid C), 573 K in r²SCAN+rVV10 (solid C) and 573 K in optB88-vdW (solid C), and only the favouring of that solid keeps this from counting. How much of it would form wasn't calculated. At 375 °C rev-vdW-DF2 favours solid C after Rh(acac)(cod), by 0.79 eV an atom. The model keeps such atoms on top, for another dose to remove, so a real film may be less pure, or that solid. In the model all sites are alike, and each fragment and top has the best place that was found, so on this face every site can act as the step's edge, and the terraces have no paths of their own. As the precursor lands, a ligand already lets go of much of its hold on the metal, so its binding includes that, and its first barriers aren't those of the whole molecule. Whether a search finds such a form is partly chance, and can make similar precursors' binding differ by over 2 eV. The precursor's carbon has no sink in the model's main runs, so any that stays shuts the face, and limits the growth by assumption. A lack of deposition by the precursor alone, or a window's upper end, is therefore no sign that it's stable. In the other limit, if its carbon can also become graphite with no barrier, which may be too easy, the precursor alone first goes on depositing at 275 °C in rev-vdW-DF2. Only bare C atoms and chains become graphite, so any other fragments can jam the face, and delay that by over 100 K.", "rev-vdW-DF2": 623.0, "r²SCAN+rVV10": 673.0, "optB88-vdW": 648.0, "RPBE": 548.0}], "agreement": {"margin": 25.0, "all methods but RPBE": {"on_each_member's_sign": {"agree": 3, "disagree": 0}, "on_each_pair's_order": {"agree": 2, "disagree": 0, "too_close_to_tell": 1}}, "all methods": {"on_each_member's_sign": {"agree": 3, "disagree": 0}, "on_each_pair's_order": {"agree": 2, "disagree": 0, "too_close_to_tell": 1}}, "r²SCAN+rVV10 against rev-vdW-DF2": {"on_each_member's_sign": {"agree": 3, "disagree": 0}, "on_each_pair's_order": {"agree": 3, "disagree": 0}, "mean_difference": 50.0, "mean_absolute_difference_as_percent_of_the_mean_size": 7.4, "mean_absolute_difference_in_changes_between_members_as_percent_of_their_mean_size": 0.0}, "optB88-vdW against rev-vdW-DF2": {"on_each_member's_sign": {"agree": 3, "disagree": 0}, "on_each_pair's_order": {"agree": 2, "disagree": 0, "too_close_to_tell": 1}, "mean_difference": 0.0, "mean_absolute_difference_as_percent_of_the_mean_size": 2.5, "mean_absolute_difference_in_changes_between_members_as_percent_of_their_mean_size": 50.0}}}, {"quantity": "the lowest temperature at which one dose of the precursor by itself leaves a C atom a nm² in broken ligands, in K", "methods_and_checks": ["Our own mean-field simulations of thermal ALD on one face of the film, every 25 °C from 50 to 650 °C, with rate constants from plane-wave DFT: rev-vdW-DF2's structures and vibrations, and each functional's single points. Doses are 10 Pa of the precursor for 2 s and 100 Pa of each co-reactant for 10 s. optB88-vdW is close kin to rev-vdW-DF2, and RPBE has no dispersion, which can give a molecule a false barrier to landing. The model has only the film's own surface and buries free carbon only where a quantity says so, so it can miss the decomposition that ends a real window. It assumes that by-products never return, so that an uphill cycle can run, that a dose of Si or B limits itself, and that just one layer of a compound film can react in a cycle, and mixes freely. It also assumes that H and a co-reactant's own species don't crowd the precursor's, though in DFT's layers they do. Many windows rest on that, so a note gives rev-vdW-DF2's value with shared crowding where it differs. Each cycle has its own list of steps, whose choice can change a carbon-bearing precursor's growth hundreds of times, and decide whether there is any. A full layer can jam, since a step's products need their whole size in it, which can give a false lack of growth. Growth can be very sensitive to those sizes: making one residue 7% smaller cut one cycle's a hundredfold, and giving fragments that differ only in H their own sizes, in place of one, moved some onsets by over 200 K, in several functionals alike. Growth counts as the film's where it's near its composition, the precursor doesn't go on depositing with its residues, and no one foreign solid stays favoured, with over one atom a nm² of its foreign elements on the face, through all the doses (in unlimited growth, the precursor's) of the last cycle, or of most of the last ones where they swing. One usually is after some dose, so a real film may be impure. Growth doesn't count as self-limited where a longer dose of the precursor, or of a co-reactant with Al or Zn, was found to raise the deposit steeply, to several layers. All four functionals put every checked deposition from a halide, a carbonyl or RuO4 too far uphill, by about half of its enthalpy's mean size, so a lack of growth, or etching, may be false even where they agree. This model missed our pass mark against published processes (70% of each outcome right, and temperatures within 50 K, better than guessing their median and 75% in order). So did an earlier version, whose cases guided its changes. It ran at its own doses, on flat faces, and is fitted to no case, but wasn't built blind to any. Growth counted, self-limited or not, at any temperature that the paper tried, unless one foreign solid stayed favoured. The figures are rev-vdW-DF2's. Its new cases are too few for a pass. Of 6 processes that grew the metal, it grew it in 3, but all of those are just old cases with one more dose. In 6 that grew an oxide or a nitride, it grew no metal, but nothing else either. For 7 precursors, its temperatures of decomposition were a mean 219 K from the published ones (42% of the absolute temperature; +162 K with its sign), or 120 K (23%; +40 K) if their carbon can become graphite, against 85 K for guessing their median. Many of the published ones are only upper bounds, and one is disputed. On the old cases, which are no test of the changes, it grew the metal in 19 of the 24 that did (RPBE in 4, and rev-vdW-DF2 in 2 if every adsorbate crowds every other), and wrongly in 3 of the 11 that didn't. It was off by 78 K (16%; +58 K) in 18 lowest reported temperatures of growth, against 47 K for guessing, and by 267 K (50%; +255 K) in 8 of decomposition, or 126 K (24%; +37 K) with graphite, against 86 K. Temperatures outside 50 to 650 °C count as those ends, and without graphite 9 of the 15 precursors didn't decompose below 650 °C. Most of the processes that grew the metal burn the ligands of Ru, Rh or Ir, and none confirms the model's growth from a chloride, or of a silicide or an aluminide. The model also missed our pass mark on published processes for Co, Cu, Ni, Pt, W and four nitrides, with no silicide or aluminide among them. They were listed beforehand, but the model was then changed after runs on closely related cycles, and a few weren't calculated. In rev-vdW-DF2 it grew the metal in 13 of 15 that did (7 if every adsorbate crowds every other, and 4 in RPBE), though two of those were only a Cu precursor's own decomposition. The count stayed at 13 until more of nitrogen's steps were added, which made it 14, but that came after these results had been seen, so the gain is no test. It grew the metal in just 2 of 12 more that had been set aside as poorer tests. It grew a conducting nitride in 2 of 10 that did, and only from 450 °C. Of 28 that gave an oxide, another nitride or nothing, it wrongly grew the conductor in 11 (4 with that crowding), and nothing in 14. With O₂ or O₃ as the only co-reactant, all 12 processes of Co, Cu, Ni and W really gave oxides, but it gave the metal in 7. It was off by a mean 122 K (23% of the absolute temperature; +89 K with its sign) in 11 lowest reported temperatures of growth, most of all on the nitrides, against 79 K for guessing their median. In 11 temperatures of decomposition, many only bounds and none on Cu or Ni, it was off by 264 K (51%; +264 K), or 135 K (26%; +84 K) with graphite, against 66 K. Those figures count as 650 °C the 2 that didn't grow below that, and the 7 that didn't decompose (1 with graphite)."], "members": [{"member": "Rh(100)", "note": "None up to 923 K in RPBE. Perhaps lower in rev-vdW-DF2, r²SCAN+rVV10 and optB88-vdW. The precursor's carbon has no sink in the model's main runs, so any that stays shuts the face, and limits the growth by assumption. A lack of deposition by the precursor alone, or a window's upper end, is therefore no sign that it's stable. In the other limit, if its carbon can also become graphite with no barrier, which may be too easy, the precursor alone first goes on depositing at 275 °C in rev-vdW-DF2. Only bare C atoms and chains become graphite, so any other fragments can jam the face, and delay that by over 100 K.", "rev-vdW-DF2": 323.0, "r²SCAN+rVV10": 323.0, "optB88-vdW": 323.0}, {"member": "Rh(111)", "note": "None up to 923 K in RPBE. Perhaps lower in rev-vdW-DF2, r²SCAN+rVV10 and optB88-vdW. The precursor's carbon has no sink in the model's main runs, so any that stays shuts the face, and limits the growth by assumption. A lack of deposition by the precursor alone, or a window's upper end, is therefore no sign that it's stable. In the other limit, if its carbon can also become graphite with no barrier, which may be too easy, the precursor alone first goes on depositing at 375 °C in rev-vdW-DF2. Only bare C atoms and chains become graphite, so any other fragments can jam the face, and delay that by over 100 K.", "rev-vdW-DF2": 323.0, "r²SCAN+rVV10": 323.0, "optB88-vdW": 323.0}, {"member": "Rh(211)", "note": "Perhaps lower in rev-vdW-DF2, r²SCAN+rVV10, optB88-vdW and RPBE. In the model all sites are alike, and each fragment and top has the best place that was found, so on this face every site can act as the step's edge, and the terraces have no paths of their own. As the precursor lands, a ligand already lets go of much of its hold on the metal, so its binding includes that, and its first barriers aren't those of the whole molecule. Whether a search finds such a form is partly chance, and can make similar precursors' binding differ by over 2 eV. The precursor's carbon has no sink in the model's main runs, so any that stays shuts the face, and limits the growth by assumption. A lack of deposition by the precursor alone, or a window's upper end, is therefore no sign that it's stable. In the other limit, if its carbon can also become graphite with no barrier, which may be too easy, the precursor alone first goes on depositing at 275 °C in rev-vdW-DF2. Only bare C atoms and chains become graphite, so any other fragments can jam the face, and delay that by over 100 K.", "rev-vdW-DF2": 323.0, "r²SCAN+rVV10": 323.0, "optB88-vdW": 323.0, "RPBE": 323.0}], "agreement": {"margin": 25.0, "all methods but RPBE": {"on_each_member's_sign": {"agree": 3, "disagree": 0}, "on_each_pair's_order": {"agree": 0, "disagree": 0, "too_close_to_tell": 3}}, "all methods": {"on_each_member's_sign": {"agree": 3, "disagree": 0}, "on_each_pair's_order": {"agree": 0, "disagree": 0, "too_close_to_tell": 3}}, "r²SCAN+rVV10 against rev-vdW-DF2": {"on_each_member's_sign": {"agree": 3, "disagree": 0}, "on_each_pair's_order": {"agree": 0, "disagree": 0, "too_close_to_tell": 3}, "mean_difference": 0.0, "mean_absolute_difference_as_percent_of_the_mean_size": 0.0, "mean_absolute_difference_in_changes_between_members_as_percent_of_their_mean_size": null}, "optB88-vdW against rev-vdW-DF2": {"on_each_member's_sign": {"agree": 3, "disagree": 0}, "on_each_pair's_order": {"agree": 0, "disagree": 0, "too_close_to_tell": 3}, "mean_difference": 0.0, "mean_absolute_difference_as_percent_of_the_mean_size": 0.0, "mean_absolute_difference_in_changes_between_members_as_percent_of_their_mean_size": null}}}, {"quantity": "the lowest temperature at which the precursor by itself goes on depositing if its carbon can also become graphite with no barrier, in K", "methods_and_checks": ["Our own mean-field simulations of thermal ALD on one face of the film, every 25 °C from 50 to 650 °C, with rate constants from plane-wave DFT: rev-vdW-DF2's structures and vibrations, and each functional's single points. Doses are 10 Pa of the precursor for 2 s and 100 Pa of each co-reactant for 10 s. optB88-vdW is close kin to rev-vdW-DF2, and RPBE has no dispersion, which can give a molecule a false barrier to landing. The model has only the film's own surface and buries free carbon only where a quantity says so, so it can miss the decomposition that ends a real window. It assumes that by-products never return, so that an uphill cycle can run, that a dose of Si or B limits itself, and that just one layer of a compound film can react in a cycle, and mixes freely. It also assumes that H and a co-reactant's own species don't crowd the precursor's, though in DFT's layers they do. Many windows rest on that, so a note gives rev-vdW-DF2's value with shared crowding where it differs. Each cycle has its own list of steps, whose choice can change a carbon-bearing precursor's growth hundreds of times, and decide whether there is any. A full layer can jam, since a step's products need their whole size in it, which can give a false lack of growth. Growth can be very sensitive to those sizes: making one residue 7% smaller cut one cycle's a hundredfold, and giving fragments that differ only in H their own sizes, in place of one, moved some onsets by over 200 K, in several functionals alike. Growth counts as the film's where it's near its composition, the precursor doesn't go on depositing with its residues, and no one foreign solid stays favoured, with over one atom a nm² of its foreign elements on the face, through all the doses (in unlimited growth, the precursor's) of the last cycle, or of most of the last ones where they swing. One usually is after some dose, so a real film may be impure. Growth doesn't count as self-limited where a longer dose of the precursor, or of a co-reactant with Al or Zn, was found to raise the deposit steeply, to several layers. All four functionals put every checked deposition from a halide, a carbonyl or RuO4 too far uphill, by about half of its enthalpy's mean size, so a lack of growth, or etching, may be false even where they agree. This model missed our pass mark against published processes (70% of each outcome right, and temperatures within 50 K, better than guessing their median and 75% in order). So did an earlier version, whose cases guided its changes. It ran at its own doses, on flat faces, and is fitted to no case, but wasn't built blind to any. Growth counted, self-limited or not, at any temperature that the paper tried, unless one foreign solid stayed favoured. The figures are rev-vdW-DF2's. Its new cases are too few for a pass. Of 6 processes that grew the metal, it grew it in 3, but all of those are just old cases with one more dose. In 6 that grew an oxide or a nitride, it grew no metal, but nothing else either. For 7 precursors, its temperatures of decomposition were a mean 219 K from the published ones (42% of the absolute temperature; +162 K with its sign), or 120 K (23%; +40 K) if their carbon can become graphite, against 85 K for guessing their median. Many of the published ones are only upper bounds, and one is disputed. On the old cases, which are no test of the changes, it grew the metal in 19 of the 24 that did (RPBE in 4, and rev-vdW-DF2 in 2 if every adsorbate crowds every other), and wrongly in 3 of the 11 that didn't. It was off by 78 K (16%; +58 K) in 18 lowest reported temperatures of growth, against 47 K for guessing, and by 267 K (50%; +255 K) in 8 of decomposition, or 126 K (24%; +37 K) with graphite, against 86 K. Temperatures outside 50 to 650 °C count as those ends, and without graphite 9 of the 15 precursors didn't decompose below 650 °C. Most of the processes that grew the metal burn the ligands of Ru, Rh or Ir, and none confirms the model's growth from a chloride, or of a silicide or an aluminide. The model also missed our pass mark on published processes for Co, Cu, Ni, Pt, W and four nitrides, with no silicide or aluminide among them. They were listed beforehand, but the model was then changed after runs on closely related cycles, and a few weren't calculated. In rev-vdW-DF2 it grew the metal in 13 of 15 that did (7 if every adsorbate crowds every other, and 4 in RPBE), though two of those were only a Cu precursor's own decomposition. The count stayed at 13 until more of nitrogen's steps were added, which made it 14, but that came after these results had been seen, so the gain is no test. It grew the metal in just 2 of 12 more that had been set aside as poorer tests. It grew a conducting nitride in 2 of 10 that did, and only from 450 °C. Of 28 that gave an oxide, another nitride or nothing, it wrongly grew the conductor in 11 (4 with that crowding), and nothing in 14. With O₂ or O₃ as the only co-reactant, all 12 processes of Co, Cu, Ni and W really gave oxides, but it gave the metal in 7. It was off by a mean 122 K (23% of the absolute temperature; +89 K with its sign) in 11 lowest reported temperatures of growth, most of all on the nitrides, against 79 K for guessing their median. In 11 temperatures of decomposition, many only bounds and none on Cu or Ni, it was off by 264 K (51%; +264 K), or 135 K (26%; +84 K) with graphite, against 66 K. Those figures count as 650 °C the 2 that didn't grow below that, and the 7 that didn't decompose (1 with graphite)."], "members": [{"member": "Rh(100)", "note": "No temperature can be given in RPBE. The precursor's carbon has no sink in the model's main runs, so any that stays shuts the face, and limits the growth by assumption. A lack of deposition by the precursor alone, or a window's upper end, is therefore no sign that it's stable. In the other limit, if its carbon can also become graphite with no barrier, which may be too easy, the precursor alone first goes on depositing at 275 °C in rev-vdW-DF2. Only bare C atoms and chains become graphite, so any other fragments can jam the face, and delay that by over 100 K.", "rev-vdW-DF2": 548.0, "r²SCAN+rVV10": 598.0, "optB88-vdW": 548.0}, {"member": "Rh(111)", "note": "No temperature can be given in RPBE. The precursor's carbon has no sink in the model's main runs, so any that stays shuts the face, and limits the growth by assumption. A lack of deposition by the precursor alone, or a window's upper end, is therefore no sign that it's stable. In the other limit, if its carbon can also become graphite with no barrier, which may be too easy, the precursor alone first goes on depositing at 375 °C in rev-vdW-DF2. Only bare C atoms and chains become graphite, so any other fragments can jam the face, and delay that by over 100 K.", "rev-vdW-DF2": 648.0, "r²SCAN+rVV10": 673.0, "optB88-vdW": 723.0}, {"member": "Rh(211)", "note": "No temperature can be given in RPBE. In the model all sites are alike, and each fragment and top has the best place that was found, so on this face every site can act as the step's edge, and the terraces have no paths of their own. As the precursor lands, a ligand already lets go of much of its hold on the metal, so its binding includes that, and its first barriers aren't those of the whole molecule. Whether a search finds such a form is partly chance, and can make similar precursors' binding differ by over 2 eV. The precursor's carbon has no sink in the model's main runs, so any that stays shuts the face, and limits the growth by assumption. A lack of deposition by the precursor alone, or a window's upper end, is therefore no sign that it's stable. In the other limit, if its carbon can also become graphite with no barrier, which may be too easy, the precursor alone first goes on depositing at 275 °C in rev-vdW-DF2. Only bare C atoms and chains become graphite, so any other fragments can jam the face, and delay that by over 100 K.", "rev-vdW-DF2": 548.0, "r²SCAN+rVV10": 623.0, "optB88-vdW": 523.0}], "agreement": {"margin": 25.0, "all methods": {"on_each_member's_sign": {"agree": 3, "disagree": 0}, "on_each_pair's_order": {"agree": 2, "disagree": 0, "too_close_to_tell": 1}}, "r²SCAN+rVV10 against rev-vdW-DF2": {"on_each_member's_sign": {"agree": 3, "disagree": 0}, "on_each_pair's_order": {"agree": 2, "disagree": 0, "too_close_to_tell": 1}, "mean_difference": 50.0, "mean_absolute_difference_as_percent_of_the_mean_size": 8.6, "mean_absolute_difference_in_changes_between_members_as_percent_of_their_mean_size": 50.0}, "optB88-vdW against rev-vdW-DF2": {"on_each_member's_sign": {"agree": 3, "disagree": 0}, "on_each_pair's_order": {"agree": 2, "disagree": 0, "too_close_to_tell": 1}, "mean_difference": 16.7, "mean_absolute_difference_as_percent_of_the_mean_size": 5.7, "mean_absolute_difference_in_changes_between_members_as_percent_of_their_mean_size": 100.0}}}, {"quantity": "the width of the film's window of self-limited growth up to 400 °C, in K (25 for each temperature in it)", "methods_and_checks": ["Our own mean-field simulations of thermal ALD on one face of the film, every 25 °C from 50 to 650 °C, with rate constants from plane-wave DFT: rev-vdW-DF2's structures and vibrations, and each functional's single points. Doses are 10 Pa of the precursor for 2 s and 100 Pa of each co-reactant for 10 s. optB88-vdW is close kin to rev-vdW-DF2, and RPBE has no dispersion, which can give a molecule a false barrier to landing. The model has only the film's own surface and buries free carbon only where a quantity says so, so it can miss the decomposition that ends a real window. It assumes that by-products never return, so that an uphill cycle can run, that a dose of Si or B limits itself, and that just one layer of a compound film can react in a cycle, and mixes freely. It also assumes that H and a co-reactant's own species don't crowd the precursor's, though in DFT's layers they do. Many windows rest on that, so a note gives rev-vdW-DF2's value with shared crowding where it differs. Each cycle has its own list of steps, whose choice can change a carbon-bearing precursor's growth hundreds of times, and decide whether there is any. A full layer can jam, since a step's products need their whole size in it, which can give a false lack of growth. Growth can be very sensitive to those sizes: making one residue 7% smaller cut one cycle's a hundredfold, and giving fragments that differ only in H their own sizes, in place of one, moved some onsets by over 200 K, in several functionals alike. Growth counts as the film's where it's near its composition, the precursor doesn't go on depositing with its residues, and no one foreign solid stays favoured, with over one atom a nm² of its foreign elements on the face, through all the doses (in unlimited growth, the precursor's) of the last cycle, or of most of the last ones where they swing. One usually is after some dose, so a real film may be impure. Growth doesn't count as self-limited where a longer dose of the precursor, or of a co-reactant with Al or Zn, was found to raise the deposit steeply, to several layers. All four functionals put every checked deposition from a halide, a carbonyl or RuO4 too far uphill, by about half of its enthalpy's mean size, so a lack of growth, or etching, may be false even where they agree. This model missed our pass mark against published processes (70% of each outcome right, and temperatures within 50 K, better than guessing their median and 75% in order). So did an earlier version, whose cases guided its changes. It ran at its own doses, on flat faces, and is fitted to no case, but wasn't built blind to any. Growth counted, self-limited or not, at any temperature that the paper tried, unless one foreign solid stayed favoured. The figures are rev-vdW-DF2's. Its new cases are too few for a pass. Of 6 processes that grew the metal, it grew it in 3, but all of those are just old cases with one more dose. In 6 that grew an oxide or a nitride, it grew no metal, but nothing else either. For 7 precursors, its temperatures of decomposition were a mean 219 K from the published ones (42% of the absolute temperature; +162 K with its sign), or 120 K (23%; +40 K) if their carbon can become graphite, against 85 K for guessing their median. Many of the published ones are only upper bounds, and one is disputed. On the old cases, which are no test of the changes, it grew the metal in 19 of the 24 that did (RPBE in 4, and rev-vdW-DF2 in 2 if every adsorbate crowds every other), and wrongly in 3 of the 11 that didn't. It was off by 78 K (16%; +58 K) in 18 lowest reported temperatures of growth, against 47 K for guessing, and by 267 K (50%; +255 K) in 8 of decomposition, or 126 K (24%; +37 K) with graphite, against 86 K. Temperatures outside 50 to 650 °C count as those ends, and without graphite 9 of the 15 precursors didn't decompose below 650 °C. Most of the processes that grew the metal burn the ligands of Ru, Rh or Ir, and none confirms the model's growth from a chloride, or of a silicide or an aluminide. The model also missed our pass mark on published processes for Co, Cu, Ni, Pt, W and four nitrides, with no silicide or aluminide among them. They were listed beforehand, but the model was then changed after runs on closely related cycles, and a few weren't calculated. In rev-vdW-DF2 it grew the metal in 13 of 15 that did (7 if every adsorbate crowds every other, and 4 in RPBE), though two of those were only a Cu precursor's own decomposition. The count stayed at 13 until more of nitrogen's steps were added, which made it 14, but that came after these results had been seen, so the gain is no test. It grew the metal in just 2 of 12 more that had been set aside as poorer tests. It grew a conducting nitride in 2 of 10 that did, and only from 450 °C. Of 28 that gave an oxide, another nitride or nothing, it wrongly grew the conductor in 11 (4 with that crowding), and nothing in 14. With O₂ or O₃ as the only co-reactant, all 12 processes of Co, Cu, Ni and W really gave oxides, but it gave the metal in 7. It was off by a mean 122 K (23% of the absolute temperature; +89 K with its sign) in 11 lowest reported temperatures of growth, most of all on the nitrides, against 79 K for guessing their median. In 11 temperatures of decomposition, many only bounds and none on Cu or Ni, it was off by 264 K (51%; +264 K), or 135 K (26%; +84 K) with graphite, against 66 K. Those figures count as 650 °C the 2 that didn't grow below that, and the 7 that didn't decompose (1 with graphite)."], "members": [{"member": "Rh(100)", "note": "With shared crowding, 0 K. The precursor's own deposition leaves 0 K of rev-vdW-DF2's window if its carbon can also become graphite with no barrier. At 400 °C rev-vdW-DF2 favours solid C after Rh(acac)(cod), by 0.64 eV an atom. The model keeps such atoms on top, for another dose to remove, so a real film may be less pure, or that solid. The precursor's carbon has no sink in the model's main runs, so any that stays shuts the face, and limits the growth by assumption. A lack of deposition by the precursor alone, or a window's upper end, is therefore no sign that it's stable. In the other limit, if its carbon can also become graphite with no barrier, which may be too easy, the precursor alone first goes on depositing at 275 °C in rev-vdW-DF2. Only bare C atoms and chains become graphite, so any other fragments can jam the face, and delay that by over 100 K. At 350 °C in r²SCAN+rVV10; 300 to 375 °C in optB88-vdW the cycles don't settle, but swing, and their mean is given. Such swings need the model's uniform layer, and may not be real.", "rev-vdW-DF2": 25.0, "r²SCAN+rVV10": 0.0, "optB88-vdW": 50.0, "RPBE": 0.0}, {"member": "Rh(111)", "note": "The precursor's carbon has no sink in the model's main runs, so any that stays shuts the face, and limits the growth by assumption. A lack of deposition by the precursor alone, or a window's upper end, is therefore no sign that it's stable. In the other limit, if its carbon can also become graphite with no barrier, which may be too easy, the precursor alone first goes on depositing at 375 °C in rev-vdW-DF2. Only bare C atoms and chains become graphite, so any other fragments can jam the face, and delay that by over 100 K.", "rev-vdW-DF2": 0.0, "r²SCAN+rVV10": 0.0, "optB88-vdW": 0.0, "RPBE": 0.0}, {"member": "Rh(211)", "note": "With shared crowding, 100 K. The precursor's own deposition leaves 0 K of rev-vdW-DF2's window if its carbon can also become graphite with no barrier. At 375 °C rev-vdW-DF2 favours solid C after Rh(acac)(cod), by 0.79 eV an atom. The model keeps such atoms on top, for another dose to remove, so a real film may be less pure, or that solid. In the model all sites are alike, and each fragment and top has the best place that was found, so on this face every site can act as the step's edge, and the terraces have no paths of their own. As the precursor lands, a ligand already lets go of much of its hold on the metal, so its binding includes that, and its first barriers aren't those of the whole molecule. Whether a search finds such a form is partly chance, and can make similar precursors' binding differ by over 2 eV. The precursor's carbon has no sink in the model's main runs, so any that stays shuts the face, and limits the growth by assumption. A lack of deposition by the precursor alone, or a window's upper end, is therefore no sign that it's stable. In the other limit, if its carbon can also become graphite with no barrier, which may be too easy, the precursor alone first goes on depositing at 275 °C in rev-vdW-DF2. Only bare C atoms and chains become graphite, so any other fragments can jam the face, and delay that by over 100 K.", "rev-vdW-DF2": 75.0, "r²SCAN+rVV10": 25.0, "optB88-vdW": 50.0, "RPBE": 150.0}], "agreement": {"margin": 25.0, "all methods but RPBE": {"on_each_member's_sign": {"agree": 0, "disagree": 0, "too_close_to_tell": 3}, "on_each_pair's_order": {"agree": 0, "disagree": 0, "too_close_to_tell": 3}}, "all methods": {"on_each_member's_sign": {"agree": 0, "disagree": 0, "too_close_to_tell": 3}, "on_each_pair's_order": {"agree": 0, "disagree": 0, "too_close_to_tell": 3}}, "r²SCAN+rVV10 against rev-vdW-DF2": {"on_each_member's_sign": {"agree": 0, "disagree": 0, "too_close_to_tell": 3}, "on_each_pair's_order": {"agree": 0, "disagree": 0, "too_close_to_tell": 3}, "mean_difference": -25.0, "mean_absolute_difference_as_percent_of_the_mean_size": 75.0, "mean_absolute_difference_in_changes_between_members_as_percent_of_their_mean_size": 66.7}, "optB88-vdW against rev-vdW-DF2": {"on_each_member's_sign": {"agree": 1, "disagree": 0, "too_close_to_tell": 2}, "on_each_pair's_order": {"agree": 1, "disagree": 0, "too_close_to_tell": 2}, "mean_difference": 0.0, "mean_absolute_difference_as_percent_of_the_mean_size": 50.0, "mean_absolute_difference_in_changes_between_members_as_percent_of_their_mean_size": 66.7}, "RPBE against rev-vdW-DF2": {"on_each_member's_sign": {"agree": 1, "disagree": 0, "too_close_to_tell": 2}, "on_each_pair's_order": {"agree": 2, "disagree": 0, "too_close_to_tell": 1}, "mean_difference": 16.7, "mean_absolute_difference_as_percent_of_the_mean_size": 100.0, "mean_absolute_difference_in_changes_between_members_as_percent_of_their_mean_size": 133.3}}}]}